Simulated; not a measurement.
{"series": "Ordered monolayers: R–SH → RS* + ½ H₂; bare TiC(100); 5.36 molecules per nm²", "what_changes": "the tail", "about": "These values are gathered from the members' own records, and the series may have further members that aren't given here. A pair of members is compared in the methods that have both. The methods disagree on it if two put it in opposite orders, each by more than any stated margin, and it's otherwise too close to tell if one is within that margin. Signs are counted likewise. A percentage is null where the mean size is within the margin. Agreement between methods doesn't show that they're right.", "quantities": [{"quantity": "the energy of the equation, per molecule, in eV", "methods_and_checks": ["Plane-wave PAW DFT in VASP 6.6.1, at 0 K with no vibrations. rev-vdW-DF2 relaxed the structures, and r²SCAN+rVV10, optB88-vdW and BEEF-vdW are single points on those. This slab is thin: with four more planes, two layers' changes of work function moved by 0.10 and 0.06 eV (5 and 19%), and the energy moved by at most 0.05 eV (4%). These calculations missed our marks against measured monolayers, as their changes of work function are off by 69 to 87%, mostly too negative, and their energies are unchecked. A second, harder search of 55 random layers found a packing over 0.1 eV lower for 3 of them, by up to 0.3 eV (16%). It moved their changes of work function, which depend strongly on the packing, by about 0.14 eV (12%) on average, and by up to 1.6 eV."], "members": [{"member": "R = butyl", "rev-vdW-DF2": -0.96, "r²SCAN+rVV10": -0.93, "optB88-vdW": -1.03, "BEEF-vdW": -0.51}, {"member": "R = octyl", "rev-vdW-DF2": -1.28, "r²SCAN+rVV10": -1.26, "optB88-vdW": -1.5, "BEEF-vdW": -0.73}, {"member": "R = dodecyl", "rev-vdW-DF2": -1.6, "r²SCAN+rVV10": -1.6, "optB88-vdW": -1.96, "BEEF-vdW": -0.96}, {"member": "R = octadecyl", "rev-vdW-DF2": -2.09, "r²SCAN+rVV10": -2.08, "optB88-vdW": -2.67, "BEEF-vdW": -1.31}], "agreement": {"margin": 0.1, "all methods": {"on_each_member's_sign": {"agree": 4, "disagree": 0}, "on_each_pair's_order": {"agree": 6, "disagree": 0}}, "r²SCAN+rVV10 against rev-vdW-DF2": {"on_each_member's_sign": {"agree": 4, "disagree": 0}, "on_each_pair's_order": {"agree": 6, "disagree": 0}, "mean_difference": 0.015, "mean_absolute_difference_as_percent_of_the_mean_size": 1.0, "mean_absolute_difference_in_changes_between_members_as_percent_of_their_mean_size": 2.7}, "optB88-vdW against rev-vdW-DF2": {"on_each_member's_sign": {"agree": 4, "disagree": 0}, "on_each_pair's_order": {"agree": 6, "disagree": 0}, "mean_difference": -0.307, "mean_absolute_difference_as_percent_of_the_mean_size": 20.7, "mean_absolute_difference_in_changes_between_members_as_percent_of_their_mean_size": 45.0}, "BEEF-vdW against rev-vdW-DF2": {"on_each_member's_sign": {"agree": 4, "disagree": 0}, "on_each_pair's_order": {"agree": 6, "disagree": 0}, "mean_difference": 0.605, "mean_absolute_difference_as_percent_of_the_mean_size": 40.8, "mean_absolute_difference_in_changes_between_members_as_percent_of_their_mean_size": 29.1}}}, {"quantity": "the change of work function, in eV", "methods_and_checks": ["Plane-wave PAW DFT in VASP 6.6.1, at 0 K with no vibrations. rev-vdW-DF2 relaxed the structures, and r²SCAN+rVV10, optB88-vdW and BEEF-vdW are single points on those. This slab is thin: with four more planes, two layers' changes of work function moved by 0.10 and 0.06 eV (5 and 19%), and the energy moved by at most 0.05 eV (4%). These calculations missed our marks against measured monolayers, as their changes of work function are off by 69 to 87%, mostly too negative, and their energies are unchecked. A second, harder search of 55 random layers found a packing over 0.1 eV lower for 3 of them, by up to 0.3 eV (16%). It moved their changes of work function, which depend strongly on the packing, by about 0.14 eV (12%) on average, and by up to 1.6 eV."], "members": [{"member": "R = butyl", "rev-vdW-DF2": -2.12, "r²SCAN+rVV10": -2.22, "optB88-vdW": -2.1, "BEEF-vdW": -2.0}, {"member": "R = octyl", "rev-vdW-DF2": -2.12, "r²SCAN+rVV10": -2.21, "optB88-vdW": -2.11, "BEEF-vdW": -2.0}, {"member": "R = dodecyl", "rev-vdW-DF2": -2.12, "r²SCAN+rVV10": -2.22, "optB88-vdW": -2.09, "BEEF-vdW": -2.0}, {"member": "R = octadecyl", "rev-vdW-DF2": -2.12, "r²SCAN+rVV10": -2.22, "optB88-vdW": -2.1, "BEEF-vdW": -2.01}], "agreement": {"margin": 0.3, "all methods": {"on_each_member's_sign": {"agree": 4, "disagree": 0}, "on_each_pair's_order": {"agree": 0, "disagree": 0, "too_close_to_tell": 6}}, "r²SCAN+rVV10 against rev-vdW-DF2": {"on_each_member's_sign": {"agree": 4, "disagree": 0}, "on_each_pair's_order": {"agree": 0, "disagree": 0, "too_close_to_tell": 6}, "mean_difference": -0.0975, "mean_absolute_difference_as_percent_of_the_mean_size": 4.6, "mean_absolute_difference_in_changes_between_members_as_percent_of_their_mean_size": null}, "optB88-vdW against rev-vdW-DF2": {"on_each_member's_sign": {"agree": 4, "disagree": 0}, "on_each_pair's_order": {"agree": 0, "disagree": 0, "too_close_to_tell": 6}, "mean_difference": 0.02, "mean_absolute_difference_as_percent_of_the_mean_size": 0.9, "mean_absolute_difference_in_changes_between_members_as_percent_of_their_mean_size": null}, "BEEF-vdW against rev-vdW-DF2": {"on_each_member's_sign": {"agree": 4, "disagree": 0}, "on_each_pair's_order": {"agree": 0, "disagree": 0, "too_close_to_tell": 6}, "mean_difference": 0.118, "mean_absolute_difference_as_percent_of_the_mean_size": 5.5, "mean_absolute_difference_in_changes_between_members_as_percent_of_their_mean_size": null}}}]}